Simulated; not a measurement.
{"formula": "Rb3NaIrO6", "space_group": "R-3c", "property": "orbital make-up of the electronic states", "method": {"name": "r²SCAN, with Löwdin's projections of the states", "program": "our DFT code", "known_error": "In our tests on 61 crystals, our DFT code and VASP agreed within 0.05 eV on a centre and 1 point on a share nine times in ten, but another choice of orbitals often changes a share by 10 to 60% of itself, and typically moves a centre by 0.1 eV, or by 0.3 for an early metal's d and 0.7 for a metal's p."}, "notes": ["Our DFT code projects the states on free atoms' orbitals, made orthogonal by Löwdin's method, and our own script averages over energy, so counts and shares are approximate.", "A shell's centre is the mean energy of the middle 80% of its filled states, over all its element's atoms, and its marks are the means around their 10% and 90% points. Its count includes its share of the bonds, so a formally empty shell has one too.", "What a shell has below the lowest energy that is counted, as in the 2s bands of N, O and F, is left out, so its count can be short.", "Energies are from the valence-band top, and states are counted down to −12 eV, or −17 for Rb 4p. A shell may have gaps between its marks, so its centre is a mean and needn't be a level. Weight in a distant band can pull a mark far out, and the centre too.", "The shares of the highest filled and the lowest empty state are means over any states that are degenerate with them. Those within 0.3 eV can differ, since a flatter band nearby can outweigh that state.", "The rest of the states lies in shells that aren't named, such as most elements' outer s, or in no orbital, as between the atoms. Most metals' empty p shells aren't projected on, so their neighbours' counts and shares take in part of that weight.", "These states are calculated without spin–orbit coupling, which would split Ir 5d and Rb 4p, and could mix or swap the make-up of the band edges.", "The remaining notes are on the crystal's structure and ground state.", "The magnetic orders were compared without spin–orbit coupling, which is strong on Ir, and can change which is lowest.", "r²SCAN can choose the wrong magnetic order, or give one to a crystal that really has none."], "caution": "The crystal's structure or ground state is in some doubt; see the notes after the results.", "structure": {"cell": {"a": 10.627, "c": 11.798}, "sites": [["Rb", "18e", 0.3543, 0, 0.25], ["Na", "6a", 0, 0, 0.25], ["Ir", "6b", 0, 0, 0], ["O", "36f", 0.0144, 0.1499, 0.4071]], "relaxed_in": "r²SCAN", "starting_structure": "a guess, made by putting other elements into another crystal's structure, and relaxing or resizing it with learned potentials"}, "values": {"filled_shells": {"Rb 4p": {"electrons_per_atom": 5.9, "centre_eV": -9.86, "lower_mark_eV": -10.1, "upper_mark_eV": -9.5}, "Ir 5d": {"electrons_per_atom": 5.7, "centre_eV": -6.3, "lower_mark_eV": -6.7, "upper_mark_eV": -4.5}, "O 2p": {"electrons_per_atom": 4.9, "centre_eV": -2.44, "lower_mark_eV": -6.1, "upper_mark_eV": -0.9}}, "shares_within_0.3_eV_of_the_valence_band_top_percent": {"O 2p": 61, "Ir 5d": 33, "the rest": 6}, "shares_within_0.3_eV_of_the_conduction_band_bottom_percent": {"O 2p": 61, "Ir 5d": 34, "the rest": 6}, "shares_of_the_highest_filled_state_percent": {"O 2p": 63, "Ir 5d": 32, "the rest": 5}, "shares_of_the_lowest_empty_state_percent": {"O 2p": 58, "Ir 5d": 35, "the rest": 8}}, "ground_state": {"method": "r²SCAN", "program": "our DFT code", "energy_above_hull_meV_per_atom": 22, "magnetic_order": "antiferromagnetic"}, "notes_on_the_results": {"notes": ["The highest energy at which Rb 4p holds most of the states is −9.53 eV, and the next band begins 2.75 eV above that.", "The remaining notes are on the crystal's structure and ground state.", "Without a U, the gap in r²SCAN of a compound with moments on an open d shell can be several times too narrow."]}, "run_times": {"this_property": ["Our DFT code, r²SCAN single point with density of states (44 atoms, 80 k-points, 288-point k-mesh for the density of states, spin-polarised): 33 min on 16 vCPUs (Intel Xeon)."]}}